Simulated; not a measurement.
{"formula": "HfSn(BO3)2", "space_group": "R-3", "property": "phonon spectrum", "method": {"name": "harmonic phonons by finite displacements in r²SCAN", "program": "Our DFT code for the forces and phonopy 4.13 for the interpolation, with our own scripts for the force constants and sums", "known_error": "In our tests of r²SCAN, 11 of 136 crystals with a measured structure had an imaginary mode, and in 7 crystals whose lowest mode was at 20i to 73i cm⁻¹, VASP's lay within 9 cm⁻¹ of it."}, "notes": ["The force constants are from frozen waves at 4 distinct wavevectors, on a superlattice that is at least 10 Å across.", "The LO–TO splitting is from Born charges and ε∞ found by perturbation theory in our DFT code with r²SCAN.", "The optical frequencies at Γ are without the shift of the longitudinal modes.", "The zone's boundary is listed only where a wave doubles the cell.", "The dispersion's lines are in the reciprocal axes of the conventional cell, and run from Γ up to the wave that doubles the primitive cell. A point with * is interpolated, which is least sure for the lowest branches, and can make a real mode imaginary. At ζ = 0 the longitudinal modes have their shift for that direction.", "A negative frequency is an imaginary one.", "Wavevectors q are in the reciprocal axes of the conventional cell.", "The values leave out spin–orbit coupling.", "The remaining notes are on the crystal's structure and ground state.", "The gap in r²SCAN is typically 20 to 30% too narrow, by our tests."], "caution": "Some of these results are doubtful; see the notes after them.", "values": {"has_imaginary_modes": true, "most_imaginary_frequency_cm-1": -68, "most_imaginary_at": "q = (0, 1/2, 1)", "highest_frequency_cm-1": 1364, "optical_frequencies_at_gamma_cm-1": [52, 58, 58, 155, 166, 166, 177, 177, 228, 246, 261, 261, 379, 379, 422, 594, 594, 626, 626, 703, 728, 966, 994, 1214, 1214, 1246, 1246], "highest_longitudinal_frequency_at_gamma_cm-1": 1364, "frequencies_at_zone_boundary_cm-1": {"q = (0, 1/2, 1)": [-68, -11, 47, 56, 88, 146, 155, 169, 180, 193, 199, 249, 268, 293, 329, 332, 353, 414, 585, 602, 617, 659, 715, 716, 966, 977, 1228, 1236, 1241, 1362], "q = (1/2, 0, 1/2)": [49, 56, 70, 99, 101, 141, 151, 180, 190, 195, 228, 244, 260, 307, 308, 336, 360, 396, 600, 603, 625, 641, 712, 715, 966, 976, 1231, 1241, 1265, 1331], "q = (0, 0, 3/2)": [52, 52, 58, 58, 104, 119, 119, 135, 191, 206, 206, 219, 321, 321, 333, 333, 402, 403, 609, 609, 613, 613, 735, 743, 974, 996, 1229, 1229, 1231, 1231]}, "dispersion_cm-1": {"(ζ, 0, 0)": {"ζ = 0": [0, 0, 0, 52, 58, 101, 155, 166, 177, 177, 185, 228, 246, 261, 379, 379, 393, 422, 594, 605, 626, 626, 703, 728, 966, 994, 1214, 1246, 1246, 1364], "ζ = 3/4*": [50, 54, 72, 81, 90, 119, 148, 165, 176, 199, 225, 230, 281, 304, 315, 344, 370, 414, 588, 614, 625, 628, 721, 725, 967, 980, 1232, 1237, 1257, 1296], "ζ = 3/2": [-68, -11, 47, 56, 88, 146, 155, 169, 180, 193, 199, 249, 268, 293, 329, 332, 353, 414, 585, 602, 617, 659, 715, 716, 966, 977, 1228, 1236, 1241, 1362]}, "(ζ, ζ, 0)": {"ζ = 0": [0, 0, 0, 52, 58, 101, 155, 166, 177, 177, 185, 228, 246, 261, 379, 379, 393, 422, 594, 605, 626, 626, 703, 728, 966, 994, 1214, 1246, 1246, 1364], "ζ = 1/3*": [-23, 52, 71, 84, 140, 144, 163, 168, 186, 199, 219, 227, 273, 291, 313, 327, 360, 389, 581, 604, 625, 655, 714, 714, 971, 971, 1233, 1238, 1269, 1335], "ζ = 1/2": [-68, -11, 47, 56, 88, 146, 155, 169, 180, 193, 199, 249, 268, 293, 329, 332, 353, 414, 585, 602, 617, 659, 715, 716, 966, 977, 1228, 1236, 1241, 1362]}, "(0, 0, ζ)": {"ζ = 0": [0, 0, 0, 58, 58, 146, 166, 166, 177, 177, 183, 228, 261, 261, 379, 379, 393, 422, 594, 594, 626, 626, 728, 750, 976, 994, 1214, 1214, 1246, 1246], "ζ = 3/4*": [34, 34, 61, 61, 65, 136, 136, 147, 184, 198, 198, 224, 281, 281, 366, 366, 395, 415, 599, 599, 623, 623, 731, 747, 975, 995, 1219, 1219, 1241, 1241], "ζ = 3/2": [52, 52, 58, 58, 104, 119, 119, 135, 191, 206, 206, 219, 321, 321, 333, 333, 402, 403, 609, 609, 613, 613, 735, 743, 974, 996, 1229, 1229, 1231, 1231]}}, "density_of_states": {"bin_width_cm-1": 100, "percent_of_modes": [14, 17, 13, 12, 2, 3, 10, 7, 0, 7, 0, 0, 10, 3], "percent_imaginary": 1.4}, "mean_frequency_cm-1": null, "zero_point_energy_meV_per_atom": null, "vibrational_entropy_J_per_K_mol_atoms": null, "isochoric_heat_capacity_J_per_K_mol_atoms": null}, "structure": {"cell": {"a": 5.029, "c": 16.495}, "sites": [["Hf", "3a", 0, 0, 0], ["Sn", "3b", 0, 0, 0.5], ["B", "6c", 0, 0, 0.2599], ["O", "18f", 0.0368, 0.4246, 0.4076]], "relaxed_in": "r²SCAN", "starting_structure": "a guess, made by putting other elements into a structure that a learned potential had relaxed, and scaling its cell"}, "ground_state": {"method": "r²SCAN", "program": "our DFT code", "energy_above_hull_meV_per_atom": 68, "magnetic_order": "none"}, "notes_on_the_results": {"notes": ["There are imaginary modes at 1 of the 4 wavevectors that were calculated. The lowest calculated mode is 68i cm⁻¹ at q = (0, 1/2, 1). It has 50% of its kinetic energy on O, 28% on Sn and 18% on Hf. O moves furthest. So the crystal would distort at 0 K, unless zero-point motion prevents it. Heat can make such a structure stable, which harmonic phonons can't show.", "The sums over the modes don't count as values, since they need every mode to be real. With every imaginary mode, which is 1.4% of all, taken as a real one of the same size, the sums over the zone give a mean frequency of 483 cm⁻¹, a zero-point energy of 89.9 meV per atom, and at 298 K an entropy of 20.6 and a heat capacity of 16.6 J/(K·mol of atoms). The lowest gap in the spectrum runs from 422 to 579 cm⁻¹."]}, "run_times": {"this_property": ["Our DFT code, r²SCAN single point, 13 runs (10 atoms, 128 k-points): 10 to 22 s each on 4 vCPUs (AMD EPYC), summing to 3.4 min.", "Our DFT code, r²SCAN single point, 38 runs (20 atoms, 64 k-points): 7 to 14 s each on 16 vCPUs (AMD EPYC), summing to 5.9 min.", "Our DFT code, r²SCAN DFPT permittivity and Born charges with their ground state (10 atoms, 81 k-points, further k-points of its own for the field's response): 12 s on 16 vCPUs (AMD EPYC).", "phonopy, phonon spectrum and thermal properties from given force constants (10 atoms): 4 s on 4 vCPUs (AMD EPYC).", "phonopy, phonon density of states from given force constants (10 atoms): 3 s on 4 vCPUs (AMD EPYC).", "phonopy, phonon dispersion from given force constants (10 atoms): 2 s on 4 vCPUs (AMD EPYC).", "Together these used 1.9 vCPU-hours."]}}